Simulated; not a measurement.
{"formula": "Sr4SbAt5", "space_group": "C2/m", "property": "relaxed structure and formation energy", "method": {"name": "r²SCAN+rVV10", "program": "our DFT code", "known_error": "On compounds with a large volume per atom in our tests, it missed measured formation enthalpies by 0.06 eV per atom and volumes by 1.7% on average."}, "notes": ["A learned potential took the relaxation's first steps, and DFT finished it. No distortion of lower symmetry was looked for, except any that an order of spins or orbitals brings, so the crystal may be unstable against one.", "The values with spin–orbit coupling rest on a further run, with no atom moved. All the others leave it out. In our tests on six compounds, our DFT code and VASP differed by 0.01 eV per atom on average in the coupling's effect on the formation energy.", "The hull is built from a list of measured and predicted phases of these elements, in the same method. Most of those were relaxed by a learned potential and then loosely by DFT, which in a few left the potential's cell as it was.", "A label such as Sr1 counts that element's sites, in the structure's order.", "Our list of phases has no other structure of this formula, so none was compared.", "Nearly all the compounds of At from which the hull is built are copies of like elements' compounds, so a missing competing phase is likelier than usual.", "Spin–orbit coupling, left out unless a result names it, is strong in At. In our r²SCAN tests it raised four astatides' formation energies by 0.2 eV per At atom, lowered KAtF₄'s by as much, and narrowed the astatides' gaps by up to 0.9 eV.", "Astatine has no stable isotope, so this crystal is radioactive.", "The gap in r²SCAN+rVV10 is typically 20 to 30% too narrow, by our tests.", "With spin–orbit coupling a gap in r²SCAN+rVV10 is usually too narrow, so it needn't be nearer the real one than the gap without."], "structure": {"cell": {"a": 20.842, "b": 4.797, "c": 9.408, "beta": 104.95}, "sites": [["Sr", "4i", 0.1607, 0, 0.093], ["Sr", "4i", 0.4951, 0, 0.7632], ["Sb", "2a", 0, 0, 0], ["At", "2c", 0, 0, 0.5], ["At", "4i", 0.3265, 0, 0.65], ["At", "4i", 0.3319, 0, 0.1674]], "relaxed_in": "r²SCAN+rVV10", "before_relaxation": {"source": "a guess, made by putting other elements into another crystal's structure, with its cell estimated from like compounds, by learned potentials and a fit to DFT's volumes", "space_group": "C2/m", "cell": {"a": 21.028, "b": 4.803, "c": 9.498, "beta": 104.37}, "sites": [["Sr", "4i", 0.1581, 0, 0.0879], ["Sr", "4i", 0.4937, 0, 0.7674], ["Sb", "2a", 0, 0, 0], ["At", "2c", 0, 0, 0.5], ["At", "4i", 0.3247, 0, 0.6495], ["At", "4i", 0.3315, 0, 0.1705]]}}, "values": {"formation_energy_eV_per_atom": -1.608, "energy_above_hull_meV_per_atom": 7, "band_gap_eV": 1.92, "gap_is_direct": false, "least_direct_gap_eV": 1.95, "density_g_per_cm3": 5.56, "volume_Å3_per_atom": 45.44, "magnetic_order": "none", "formation_energy_with_spin_orbit_eV_per_atom": -1.496, "band_gap_with_spin_orbit_eV": 1.75, "least_direct_gap_with_spin_orbit_eV": 1.81, "dimensions_of_bonding": 3, "is_polar": false, "nearest_neighbours_Å": {"Sr–Sb": 3.24, "Sr–At": 3.37}, "neighbours": {"Sr1": "1 Sb at 3.24 Å and 5 At (2 at 3.37, 1 at 3.45 and 2 at 3.46 Å)", "Sr2": "2 Sb at 3.26 Å and 4 At (1 at 3.40, 2 at 3.47 and 1 at 3.49 Å)", "Sb": "6 Sr (2 at 3.24 and 4 at 3.26 Å) [octahedron, angles 85 to 95°]", "At1": "4 Sr at 3.47 Å", "At2": "3 Sr (2 at 3.37 and 1 at 3.40 Å)", "At3": "4 Sr (1 at 3.45, 2 at 3.46 and 1 at 3.49 Å)"}, "lowest_mixture_of_other_formulas": [{"formula": "Sr3SbAt3", "space_group": "I4_132", "share_of_atoms": 0.7, "formation_energy_eV_per_atom": -1.592, "structure_is_by_analogy": true}, {"formula": "SrAt2", "space_group": "P-3m1", "share_of_atoms": 0.3, "formation_energy_eV_per_atom": -1.669, "structure_is_by_analogy": true}], "energy_above_that_mixture_meV_per_atom": 7}, "notes_on_the_results": {"notes": ["The formation energy is relative to fcc Sr (ferromagnetic in r²SCAN+rVV10, unlike the real metal; the moments lower that metal by about 8 meV per Sr atom), rhombohedral Sb and solid At₂ (a calculated form, as the solid has never been made).", "The relaxed crystal is itself among the listed phases, one built by analogy with a form of Sr₄SbI₅.", "No moments survive from a start with parallel spins.", "The band gap is indirect, from Γ to the zone-boundary point k = (1, 0, 0). The least direct gap lies at the zone-boundary point k = (1, 0, 0). Here k is in the reciprocal axes of the conventional cell."]}, "run_times": {"relaxation_and_ground_state": ["The learned potential PET-MAD, first guess at the structure, which DFT may not use (10 atoms): 8 s on 4 vCPUs (AMD EPYC).", "Our DFT code, r²SCAN+rVV10 single point, 2 runs (10 atoms): 39 s (15 k-points) and 1.7 min (24 k-points, spin-polarised) on 4 vCPUs (Intel Xeon).", "Our DFT code, r²SCAN+rVV10 relaxation, 2 runs (10 atoms): 55 s (96 k-points, 2 steps) and 3.8 min (24 k-points, 24 steps) on 16 vCPUs (Intel Xeon).", "Our DFT code, r²SCAN+rVV10 single point with band energies, 2 runs (10 atoms, 24 k-points): 11 s (bands at 44 k-points) and 40 s (bands at 74 k-points) on 16 vCPUs.", "Our DFT code, r²SCAN+rVV10+SOC single point with band energies, 2 runs (10 atoms, 15 k-points): 2.2 min (bands at 11 k-points) and 30 min (with a search for the band edges over many further k-points) on 16 vCPUs (Intel Xeon).", "Together these used 10 vCPU-hours."]}}